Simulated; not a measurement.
{"series": "Wet etching by HF₂⁻, with no further water molecules: Si(SiH₃)–SiH₃, with H or OH on the centre", "what_changes": "the number of OH groups on the centre", "about": "These values are gathered from the members' own records, and the series may have further members that aren't given here. A pair of members is compared in the methods that have both. The methods disagree on it if two put it in opposite orders, each by more than any stated margin, and it's otherwise too close to tell if one is within that margin. Signs are counted likewise. A percentage is null where the mean size is within the margin. Agreement between methods doesn't show that they're right.", "quantities": [{"quantity": "the free-energy barrier at 25 °C, in kJ/mol, as the largest rise from the separate reactants, their complex or an intermediate", "methods_and_checks": ["Each cluster is a free molecule, whose name gives the bond that breaks after a dash, or as atoms 1 and 2 of its SMILES, and one step's rate isn't a film's etch rate. The functionals' values are def2-TZVPD single points by PySCF 2.15.1, in SMD water unless another continuum is named, on B3LYP-D4's structures, which a learned potential proposed, and with B3LYP-D4's vibrations. Any CCSD(T) is Psi4 1.11's DLPNO, with MP2's correction to the basis limit and ωB97M-V's solvation. The separate reactants are the cluster alone, and the etchant with its waters, each at 1 mol/L but for water, which is pure. Every method's barrier is along the path whose top is the lowest found by ωB97M-V, though it may start from a minimum beside that path, and every method's highest free energy is on that same path, which needn't be the lowest by the other methods. These calculations missed their check against measurements. ωB97M-V's barriers are 13 kJ/mol (17%) off on average for molecules in water, and order 49 of 53 clearly different pairs rightly, but its differences are about as far off as the measured ones are large. Against films' etch rates it's 27 kJ/mol (30%) off for Si, Ge and their compounds, and 44 (54%) too low for metals' oxides. It orders only 24 of 35 clear pairs of films rightly, and wrongly makes nitride faster than silica in dilute HF, and Ge slower than Si in H₂O₂.", "The continuum alone hydrates a small ion too weakly, so with few waters the separate reactants lie too high, by tens of kJ/mol where there are none, and the levels above them are too low. The barrier can still be much higher, with so little water to carry a proton or hydrate the group that leaves."], "members": [{"member": "SiH₂(SiH₃)–SiH₃", "note": "Associative.", "ωB97M-V": 73.6, "PBE0-D3(BJ)": 83.4, "r²SCAN-D4": 76.0, "LC-ωPBE-D3(BJ)": 95.6, "CCSD(T)": 82.7, "ωB97M-V in C-PCM": 75.1}, {"member": "Si(SiH₃)(OH)₂–SiH₃", "note": "Associative.", "ωB97M-V": 33.4, "PBE0-D3(BJ)": 44.1, "r²SCAN-D4": 45.0, "LC-ωPBE-D3(BJ)": 56.5, "CCSD(T)": 34.7, "ωB97M-V in C-PCM": 30.5}], "agreement": {"margin": 4.0, "all methods": {"on_each_member's_sign": {"agree": 2, "disagree": 0}, "on_each_pair's_order": {"agree": 1, "disagree": 0}}, "PBE0-D3(BJ) against ωB97M-V": {"on_each_member's_sign": {"agree": 2, "disagree": 0}, "on_each_pair's_order": {"agree": 1, "disagree": 0}, "mean_difference": 10.3, "mean_absolute_difference_as_percent_of_the_mean_size": 19.2, "mean_absolute_difference_in_changes_between_members_as_percent_of_their_mean_size": 2.2}, "r²SCAN-D4 against ωB97M-V": {"on_each_member's_sign": {"agree": 2, "disagree": 0}, "on_each_pair's_order": {"agree": 1, "disagree": 0}, "mean_difference": 7.0, "mean_absolute_difference_as_percent_of_the_mean_size": 13.1, "mean_absolute_difference_in_changes_between_members_as_percent_of_their_mean_size": 22.9}, "LC-ωPBE-D3(BJ) against ωB97M-V": {"on_each_member's_sign": {"agree": 2, "disagree": 0}, "on_each_pair's_order": {"agree": 1, "disagree": 0}, "mean_difference": 22.6, "mean_absolute_difference_as_percent_of_the_mean_size": 42.1, "mean_absolute_difference_in_changes_between_members_as_percent_of_their_mean_size": 2.7}, "CCSD(T) against ωB97M-V": {"on_each_member's_sign": {"agree": 2, "disagree": 0}, "on_each_pair's_order": {"agree": 1, "disagree": 0}, "mean_difference": 5.2, "mean_absolute_difference_as_percent_of_the_mean_size": 9.7, "mean_absolute_difference_in_changes_between_members_as_percent_of_their_mean_size": 19.4}, "ωB97M-V in C-PCM against ωB97M-V": {"on_each_member's_sign": {"agree": 2, "disagree": 0}, "on_each_pair's_order": {"agree": 1, "disagree": 0}, "mean_difference": -0.7, "mean_absolute_difference_as_percent_of_the_mean_size": 4.1, "mean_absolute_difference_in_changes_between_members_as_percent_of_their_mean_size": 10.9}}}, {"quantity": "the path's highest free energy above the separate reactants at 25 °C, in kJ/mol", "methods_and_checks": ["Each cluster is a free molecule, whose name gives the bond that breaks after a dash, or as atoms 1 and 2 of its SMILES, and one step's rate isn't a film's etch rate. The functionals' values are def2-TZVPD single points by PySCF 2.15.1, in SMD water unless another continuum is named, on B3LYP-D4's structures, which a learned potential proposed, and with B3LYP-D4's vibrations. Any CCSD(T) is Psi4 1.11's DLPNO, with MP2's correction to the basis limit and ωB97M-V's solvation. The separate reactants are the cluster alone, and the etchant with its waters, each at 1 mol/L but for water, which is pure. Every method's barrier is along the path whose top is the lowest found by ωB97M-V, though it may start from a minimum beside that path, and every method's highest free energy is on that same path, which needn't be the lowest by the other methods. These calculations missed their check against measurements. ωB97M-V's barriers are 13 kJ/mol (17%) off on average for molecules in water, and order 49 of 53 clearly different pairs rightly, but its differences are about as far off as the measured ones are large. Against films' etch rates it's 27 kJ/mol (30%) off for Si, Ge and their compounds, and 44 (54%) too low for metals' oxides. It orders only 24 of 35 clear pairs of films rightly, and wrongly makes nitride faster than silica in dilute HF, and Ge slower than Si in H₂O₂.", "The continuum alone hydrates a small ion too weakly, so with few waters the separate reactants lie too high, by tens of kJ/mol where there are none, and the levels above them are too low. The barrier can still be much higher, with so little water to carry a proton or hydrate the group that leaves."], "members": [{"member": "SiH₂(SiH₃)–SiH₃", "ωB97M-V": 73.6, "PBE0-D3(BJ)": 83.4, "r²SCAN-D4": 76.0, "LC-ωPBE-D3(BJ)": 95.6, "CCSD(T)": 82.7, "ωB97M-V in C-PCM": 75.1}, {"member": "Si(SiH₃)(OH)₂–SiH₃", "ωB97M-V": 29.3, "PBE0-D3(BJ)": 39.3, "r²SCAN-D4": 32.8, "LC-ωPBE-D3(BJ)": 56.5, "CCSD(T)": 31.4, "ωB97M-V in C-PCM": 26.9}], "agreement": {"margin": 4.0, "all methods": {"on_each_member's_sign": {"agree": 2, "disagree": 0}, "on_each_pair's_order": {"agree": 1, "disagree": 0}}, "PBE0-D3(BJ) against ωB97M-V": {"on_each_member's_sign": {"agree": 2, "disagree": 0}, "on_each_pair's_order": {"agree": 1, "disagree": 0}, "mean_difference": 9.9, "mean_absolute_difference_as_percent_of_the_mean_size": 19.2, "mean_absolute_difference_in_changes_between_members_as_percent_of_their_mean_size": 0.5}, "r²SCAN-D4 against ωB97M-V": {"on_each_member's_sign": {"agree": 2, "disagree": 0}, "on_each_pair's_order": {"agree": 1, "disagree": 0}, "mean_difference": 2.95, "mean_absolute_difference_as_percent_of_the_mean_size": 5.7, "mean_absolute_difference_in_changes_between_members_as_percent_of_their_mean_size": 2.5}, "LC-ωPBE-D3(BJ) against ωB97M-V": {"on_each_member's_sign": {"agree": 2, "disagree": 0}, "on_each_pair's_order": {"agree": 1, "disagree": 0}, "mean_difference": 24.6, "mean_absolute_difference_as_percent_of_the_mean_size": 47.8, "mean_absolute_difference_in_changes_between_members_as_percent_of_their_mean_size": 11.7}, "CCSD(T) against ωB97M-V": {"on_each_member's_sign": {"agree": 2, "disagree": 0}, "on_each_pair's_order": {"agree": 1, "disagree": 0}, "mean_difference": 5.6, "mean_absolute_difference_as_percent_of_the_mean_size": 10.9, "mean_absolute_difference_in_changes_between_members_as_percent_of_their_mean_size": 15.8}, "ωB97M-V in C-PCM against ωB97M-V": {"on_each_member's_sign": {"agree": 2, "disagree": 0}, "on_each_pair's_order": {"agree": 1, "disagree": 0}, "mean_difference": -0.45, "mean_absolute_difference_as_percent_of_the_mean_size": 3.8, "mean_absolute_difference_in_changes_between_members_as_percent_of_their_mean_size": 8.8}}}]}